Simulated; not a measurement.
{"material": "amorphous Sb₂₀Ge₁₁Se₅₁.₁S₁₇.₉", "family": "chalcogenide glasses", "design": {"Ge": 11, "As": 0, "Sb": 20, "Si": 0, "Ga": 0, "chalcogens": {"Se": 74, "S": 26}}, "nominal_atomic_percent": {"Sb": 20, "Ge": 11, "Se": 51.06, "S": 17.94}, "method": "One small cell of this glass. Two learned potentials were used, both NEPs fitted to r²SCAN-D3. The second is the first, fitted further with 1,739 structures of Sb with S, Se or Te. The second quenched this cell from the melt, at the density of its own larger glasses. The first's quench, which is also among the runs, only gave the glass's own record its density. r²SCAN-D3 in the DFT code relaxed the atoms without spin, with the volume held, and HSE06 was run on the result. A gap lies between a cell's highest filled and lowest empty levels at Γ. The gap without tail states leaves about four orbitals per hundred atoms out of each band. The formation energy is from the elements' crystals, with no correction. The quench is many orders of magnitude faster than any real melt's, and the glass has no hydrogen or pores, so a deposited film may be denser or lighter. This composition may crystallise or unmix when it is really melted. The potentials' structures are approximate, which can leave the gaps a little too narrow, and the second's haven't been compared with measurements.", "check_against_measurements": "None of these values has been checked against measurements.", "atoms_in_the_cell": {"Ge": 9, "S": 15, "Sb": 16, "Se": 41}, "shows_crystalline_order": false, "formation_energy_ev_per_atom": -0.178, "r2scan_gap_ev": null, "r2scan_gap_without_tail_states_ev": 1.851, "hse06_gap_ev": null, "hse06_gap_without_tail_states_ev": 2.364, "relaxation": {"converged": true, "largest_force_left_ev_per_angstrom": 0.056}, "structure_from_the_learned_potential": {"cubic_cell_side_angstrom": 13.574, "positions_angstrom": {"Ge": [[1.672, 9.668, 0.204], [4.766, 4.779, 7.61], [12.835, 8.552, 6.177], [13.519, 2.835, 9.768], [1.079, 1.062, 4.234], [5.509, 2.96, 5.352], [2.478, 7.27, 7.007], [1.576, 0.276, 7.696], [10.08, 10.005, 4.794]], "S": [[3.426, 3.979, 0.569], [1.12, 2.458, 7.872], [4.689, 2.517, 7.386], [2.801, 7.923, 1.003], [7.481, 0.335, 1.625], [7.706, 2.656, 5.224], [10.446, 8.404, 3.282], [2.858, 5.596, 8.47], [11.6, 1.781, 10.01], [10.443, 3.374, 6.995], [11.919, 10.582, 5.938], [5.08, 5.178, 5.421], [3.07, 11.406, 0.1], [9.334, 6.589, 11.27], [12.802, 4.926, 9.376]], "Sb": [[8.42, 0.733, 6.636], [8.792, 8.195, 9.516], [9.707, 6.462, 4.609], [5.012, 5.811, 1.609], [3.83, 8.994, 3.006], [10.063, 3.41, 0.866], [0.093, 3.056, 0.262], [11.027, 8.658, 12.432], [10.536, 3.955, 9.4], [12.535, 4.007, 5.853], [7.634, 12.721, 10.034], [6.376, 1.897, 0.045], [7.061, 4.786, 11.049], [7.39, 12.0, 0.077], [3.461, 5.01, 11.939], [6.916, 11.155, 4.651]], "Se": [[11.986, 10.932, 13.404], [1.441, 2.673, 11.616], [8.198, 9.451, 6.156], [4.435, 1.908, 3.503], [4.108, 11.423, 2.044], [0.937, 13.434, 2.176], [12.474, 1.518, 4.979], [5.797, 13.275, 11.943], [9.326, 12.579, 12.009], [12.176, 0.086, 1.985], [1.146, 9.227, 11.518], [9.223, 11.991, 3.78], [2.389, 12.076, 10.624], [7.904, 1.601, 9.072], [12.041, 1.016, 13.401], [4.933, 3.2, 10.828], [11.818, 4.658, 12.989], [4.53, 10.028, 8.184], [6.196, 8.192, 2.484], [8.663, 5.607, 1.163], [10.868, 9.684, 10.058], [0.386, 8.041, 4.158], [6.237, 12.892, 6.47], [11.477, 4.839, 3.592], [2.332, 13.148, 5.577], [3.47, 13.528, 9.117], [7.03, 4.239, 2.206], [13.287, 7.437, 12.016], [0.18, 12.844, 10.537], [5.63, 6.524, 12.647], [6.764, 5.673, 8.569], [13.298, 9.966, 1.523], [8.645, 2.492, 12.406], [13.283, 12.513, 8.256], [11.165, 6.963, 6.781], [1.666, 6.22, 5.029], [4.895, 8.93, 10.222], [7.024, 9.628, 10.962], [2.37, 3.031, 3.854], [4.614, 8.305, 6.579], [0.866, 8.734, 7.918]]}}, "structure_relaxed_by_dft": {"cubic_cell_side_angstrom": 13.574, "positions_angstrom": {"Ge": [[1.702, 9.742, 0.263], [4.999, 4.802, 7.619], [12.88, 8.467, 6.12], [0.049, 2.65, 9.834], [1.154, 1.045, 4.49], [5.603, 3.021, 5.316], [2.635, 7.307, 6.883], [1.734, 0.178, 7.881], [10.085, 9.874, 4.643]], "S": [[2.867, 4.465, 0.626], [1.496, 2.388, 8.152], [4.799, 2.578, 7.34], [2.608, 8.348, 1.799], [7.434, 0.706, 1.48], [7.739, 2.541, 4.937], [10.548, 8.242, 3.206], [3.072, 5.684, 8.384], [11.804, 1.427, 9.964], [10.28, 3.526, 7.03], [11.899, 10.472, 5.812], [5.408, 5.263, 5.448], [3.16, 11.377, 13.357], [9.557, 6.242, 10.664], [12.807, 4.68, 9.456]], "Sb": [[8.581, 0.801, 6.48], [8.978, 8.11, 9.242], [9.86, 6.295, 4.581], [4.507, 6.264, 1.632], [4.277, 9.665, 3.127], [9.76, 3.316, 0.752], [13.494, 2.917, 0.266], [10.946, 8.507, 12.455], [10.556, 3.575, 9.529], [12.51, 3.921, 6.078], [7.562, 12.788, 9.999], [6.04, 2.231, 13.543], [6.97, 5.302, 11.266], [7.393, 12.309, 0.04], [3.066, 5.258, 11.935], [6.995, 11.122, 4.585]], "Se": [[11.923, 10.839, 13.211], [1.435, 2.529, 11.758], [8.24, 9.34, 6.031], [4.363, 2.182, 3.44], [3.918, 11.935, 1.787], [0.735, 13.198, 2.624], [12.619, 1.342, 5.486], [5.715, 13.331, 11.84], [9.307, 12.848, 11.9], [12.083, 0.357, 2.245], [1.266, 8.618, 11.793], [9.287, 11.847, 3.57], [2.13, 11.2, 10.312], [7.981, 1.59, 8.915], [12.053, 0.775, 13.496], [4.865, 3.563, 11.003], [11.575, 4.492, 12.923], [4.695, 10.057, 8.16], [6.32, 8.5, 2.218], [8.515, 5.574, 1.21], [10.995, 9.519, 10.08], [0.468, 8.084, 4.116], [6.453, 12.886, 6.398], [11.571, 4.585, 3.664], [2.704, 13.35, 5.773], [3.319, 13.117, 9.553], [6.604, 4.347, 1.886], [13.194, 7.149, 12.591], [0.016, 12.163, 10.415], [4.883, 7.05, 12.797], [7.043, 5.452, 8.642], [13.252, 10.189, 1.431], [8.196, 2.849, 12.172], [13.361, 12.431, 8.092], [11.271, 6.858, 6.796], [1.795, 6.313, 4.879], [5.096, 9.022, 10.223], [7.316, 9.412, 10.919], [2.263, 3.109, 3.919], [4.768, 8.384, 6.516], [0.947, 8.673, 7.852]]}}, "notes_on_the_results": {"why_null": "Values of r2scan_gap_ev and hse06_gap_ev that aren't known to be sound are left out."}, "run_times": ["the first learned potential's quench at 0.5 K/ps in LAMMPS, 4 melts to a run, 4 runs (399 to 401 atoms): 4,835 to 5,398 s each on 4 vCPUs (Intel Xeon).", "the second learned potential's quench at 0.5 K/ps in LAMMPS, 16 melts to a run: 5,104 s on 16 vCPUs (Intel Xeon).", "the second learned potential's quench of small cells in LAMMPS, 6 cells to a run: 154 s on 8 vCPUs (AMD EPYC).", "r²SCAN-D3 relaxation of the atoms in the DFT code, 6 cells to a run: 513 s on 16 vCPUs (Intel Xeon).", "HSE06 single point, 6 cells to a run: 506 s on 16 vCPUs (Intel Xeon).", "r²SCAN-D3 single point, 6 cells to a run: 155 s on 16 vCPUs (AMD EPYC)."]}